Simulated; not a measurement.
{"series": "Wet etching of Si(OH)₃–CH₃ by OH⁻", "what_changes": "the number of explicit waters", "about": "These values are gathered from the members' own records, and the series may have further members that aren't given here. A pair of members is compared in the methods that have both. The methods disagree on it if two put it in opposite orders, each by more than any stated margin, and it's otherwise too close to tell if one is within that margin. Signs are counted likewise. A percentage is null where the mean size is within the margin. Agreement between methods doesn't show that they're right.", "quantities": [{"quantity": "the free-energy barrier at 25 °C, in kJ/mol, as the largest rise from the separate reactants, their complex or an intermediate", "methods_and_checks": ["Each cluster is a free molecule, whose name gives the bond that breaks after a dash, or as atoms 1 and 2 of its SMILES, and one step's rate isn't a film's etch rate. The functionals' values are def2-TZVPD single points by PySCF 2.15.1, in SMD water unless another continuum is named, on B3LYP-D4's structures, which a learned potential proposed, and with B3LYP-D4's vibrations. Any CCSD(T) is Psi4 1.11's DLPNO, with MP2's correction to the basis limit and ωB97M-V's solvation. The separate reactants are the cluster alone, and the etchant with its waters, each at 1 mol/L but for water, which is pure. Every method's barrier is along the path whose top is the lowest found by ωB97M-V, though it may start from a minimum beside that path, and every method's highest free energy is on that same path, which needn't be the lowest by the other methods. These calculations missed their check against measurements. ωB97M-V's barriers are 13 kJ/mol (17%) off on average for molecules in water, and order 49 of 53 clearly different pairs rightly, but its differences are about as far off as the measured ones are large. Against films' etch rates it's 27 kJ/mol (30%) off for Si, Ge and their compounds, and 44 (54%) too low for metals' oxides. It orders only 24 of 35 clear pairs of films rightly, and wrongly makes nitride faster than silica in dilute HF, and Ge slower than Si in H₂O₂.", {"for": ["no further water molecules", "1 further water molecule"], "about": "The continuum alone hydrates a small ion too weakly, so with few waters the separate reactants lie too high, by tens of kJ/mol where there are none, and the levels above them are too low. The barrier can still be much higher, with so little water to carry a proton or hydrate the group that leaves."}, "Water's own path also runs in such a bath, so a barrier above water's doesn't mean that this etchant slows the step."], "members": [{"member": "no further water molecules", "note": "Associative. Its record lists a doubt.", "ωB97M-V": 111.3, "PBE0-D3(BJ)": 114.8, "r²SCAN-D4": 111.7, "LC-ωPBE-D3(BJ)": 123.0, "CCSD(T)": 114.2, "ωB97M-V in C-PCM": 99.7}, {"member": "1 further water molecule", "note": "Associative. Its record lists a doubt.", "ωB97M-V": 109.5, "PBE0-D3(BJ)": 117.5, "r²SCAN-D4": 112.6, "LC-ωPBE-D3(BJ)": 120.5, "CCSD(T)": 113.5, "ωB97M-V in C-PCM": 106.6}, {"member": "2 further water molecules", "note": "Associative. Its record lists a doubt.", "ωB97M-V": 122.5, "PBE0-D3(BJ)": 126.9, "r²SCAN-D4": 126.9, "LC-ωPBE-D3(BJ)": 133.8, "CCSD(T)": 123.3, "ωB97M-V in C-PCM": 116.4}, {"member": "3 further water molecules", "note": "Associative.", "ωB97M-V": 123.7, "PBE0-D3(BJ)": 127.6, "r²SCAN-D4": 128.5, "LC-ωPBE-D3(BJ)": 142.1, "CCSD(T)": 124.9, "ωB97M-V in C-PCM": 117.6}, {"member": "4 further water molecules", "note": "Associative. Its record lists a doubt.", "ωB97M-V": 133.6, "PBE0-D3(BJ)": 137.9, "r²SCAN-D4": 137.8, "LC-ωPBE-D3(BJ)": 148.5, "CCSD(T)": 135.9, "ωB97M-V in C-PCM": 128.0}, {"member": "6 further water molecules", "note": "Associative. Its record lists a doubt.", "ωB97M-V": 137.6, "PBE0-D3(BJ)": 143.4, "r²SCAN-D4": 140.9, "LC-ωPBE-D3(BJ)": 151.0, "ωB97M-V in C-PCM": 133.8}], "agreement": {"margin": 4.0, "all methods": {"on_each_member's_sign": {"agree": 6, "disagree": 0}, "on_each_pair's_order": {"agree": 12, "disagree": 0, "too_close_to_tell": 3}}, "PBE0-D3(BJ) against ωB97M-V": {"on_each_member's_sign": {"agree": 6, "disagree": 0}, "on_each_pair's_order": {"agree": 12, "disagree": 0, "too_close_to_tell": 3}, "mean_difference": 4.98, "mean_absolute_difference_as_percent_of_the_mean_size": 4.1, "mean_absolute_difference_in_changes_between_members_as_percent_of_their_mean_size": 13.6}, "r²SCAN-D4 against ωB97M-V": {"on_each_member's_sign": {"agree": 6, "disagree": 0}, "on_each_pair's_order": {"agree": 12, "disagree": 0, "too_close_to_tell": 3}, "mean_difference": 3.37, "mean_absolute_difference_as_percent_of_the_mean_size": 2.7, "mean_absolute_difference_in_changes_between_members_as_percent_of_their_mean_size": 12.8}, "LC-ωPBE-D3(BJ) against ωB97M-V": {"on_each_member's_sign": {"agree": 6, "disagree": 0}, "on_each_pair's_order": {"agree": 12, "disagree": 0, "too_close_to_tell": 3}, "mean_difference": 13.5, "mean_absolute_difference_as_percent_of_the_mean_size": 10.9, "mean_absolute_difference_in_changes_between_members_as_percent_of_their_mean_size": 23.7}, "ωB97M-V in C-PCM against ωB97M-V": {"on_each_member's_sign": {"agree": 6, "disagree": 0}, "on_each_pair's_order": {"agree": 12, "disagree": 0, "too_close_to_tell": 3}, "mean_difference": -6.02, "mean_absolute_difference_as_percent_of_the_mean_size": 4.9, "mean_absolute_difference_in_changes_between_members_as_percent_of_their_mean_size": 24.4}, "CCSD(T) against ωB97M-V": {"on_each_member's_sign": {"agree": 5, "disagree": 0}, "on_each_pair's_order": {"agree": 8, "disagree": 0, "too_close_to_tell": 2}, "mean_difference": 2.24, "mean_absolute_difference_as_percent_of_the_mean_size": 1.9, "mean_absolute_difference_in_changes_between_members_as_percent_of_their_mean_size": 13.4}}}, {"quantity": "the path's highest free energy above the separate reactants at 25 °C, in kJ/mol", "methods_and_checks": ["Each cluster is a free molecule, whose name gives the bond that breaks after a dash, or as atoms 1 and 2 of its SMILES, and one step's rate isn't a film's etch rate. The functionals' values are def2-TZVPD single points by PySCF 2.15.1, in SMD water unless another continuum is named, on B3LYP-D4's structures, which a learned potential proposed, and with B3LYP-D4's vibrations. Any CCSD(T) is Psi4 1.11's DLPNO, with MP2's correction to the basis limit and ωB97M-V's solvation. The separate reactants are the cluster alone, and the etchant with its waters, each at 1 mol/L but for water, which is pure. Every method's barrier is along the path whose top is the lowest found by ωB97M-V, though it may start from a minimum beside that path, and every method's highest free energy is on that same path, which needn't be the lowest by the other methods. These calculations missed their check against measurements. ωB97M-V's barriers are 13 kJ/mol (17%) off on average for molecules in water, and order 49 of 53 clearly different pairs rightly, but its differences are about as far off as the measured ones are large. Against films' etch rates it's 27 kJ/mol (30%) off for Si, Ge and their compounds, and 44 (54%) too low for metals' oxides. It orders only 24 of 35 clear pairs of films rightly, and wrongly makes nitride faster than silica in dilute HF, and Ge slower than Si in H₂O₂.", {"for": ["no further water molecules", "1 further water molecule"], "about": "The continuum alone hydrates a small ion too weakly, so with few waters the separate reactants lie too high, by tens of kJ/mol where there are none, and the levels above them are too low. The barrier can still be much higher, with so little water to carry a proton or hydrate the group that leaves."}, "Water's own path also runs in such a bath, so a barrier above water's doesn't mean that this etchant slows the step."], "members": [{"member": "no further water molecules", "ωB97M-V": 69.2, "PBE0-D3(BJ)": 69.1, "r²SCAN-D4": 62.3, "LC-ωPBE-D3(BJ)": 82.9, "CCSD(T)": 70.1, "ωB97M-V in C-PCM": 38.8}, {"member": "1 further water molecule", "ωB97M-V": 94.5, "PBE0-D3(BJ)": 100.3, "r²SCAN-D4": 92.3, "LC-ωPBE-D3(BJ)": 109.8, "CCSD(T)": 96.5, "ωB97M-V in C-PCM": 80.4}, {"member": "2 further water molecules", "ωB97M-V": 113.4, "PBE0-D3(BJ)": 117.3, "r²SCAN-D4": 113.0, "LC-ωPBE-D3(BJ)": 130.2, "CCSD(T)": 113.8, "ωB97M-V in C-PCM": 100.1}, {"member": "3 further water molecules", "ωB97M-V": 123.7, "PBE0-D3(BJ)": 127.6, "r²SCAN-D4": 122.9, "LC-ωPBE-D3(BJ)": 142.1, "CCSD(T)": 124.9, "ωB97M-V in C-PCM": 113.8}, {"member": "4 further water molecules", "ωB97M-V": 130.0, "PBE0-D3(BJ)": 131.3, "r²SCAN-D4": 129.0, "LC-ωPBE-D3(BJ)": 148.5, "CCSD(T)": 134.1, "ωB97M-V in C-PCM": 117.5}, {"member": "6 further water molecules", "ωB97M-V": 132.0, "PBE0-D3(BJ)": 133.8, "r²SCAN-D4": 129.0, "LC-ωPBE-D3(BJ)": 151.0, "ωB97M-V in C-PCM": 122.0}], "agreement": {"margin": 4.0, "all methods": {"on_each_member's_sign": {"agree": 6, "disagree": 0}, "on_each_pair's_order": {"agree": 13, "disagree": 0, "too_close_to_tell": 2}}, "PBE0-D3(BJ) against ωB97M-V": {"on_each_member's_sign": {"agree": 6, "disagree": 0}, "on_each_pair's_order": {"agree": 13, "disagree": 0, "too_close_to_tell": 2}, "mean_difference": 2.77, "mean_absolute_difference_as_percent_of_the_mean_size": 2.5, "mean_absolute_difference_in_changes_between_members_as_percent_of_their_mean_size": 9.1}, "r²SCAN-D4 against ωB97M-V": {"on_each_member's_sign": {"agree": 6, "disagree": 0}, "on_each_pair's_order": {"agree": 14, "disagree": 0, "too_close_to_tell": 1}, "mean_difference": -2.38, "mean_absolute_difference_as_percent_of_the_mean_size": 2.2, "mean_absolute_difference_in_changes_between_members_as_percent_of_their_mean_size": 9.4}, "LC-ωPBE-D3(BJ) against ωB97M-V": {"on_each_member's_sign": {"agree": 6, "disagree": 0}, "on_each_pair's_order": {"agree": 14, "disagree": 0, "too_close_to_tell": 1}, "mean_difference": 16.9, "mean_absolute_difference_as_percent_of_the_mean_size": 15.3, "mean_absolute_difference_in_changes_between_members_as_percent_of_their_mean_size": 8.8}, "ωB97M-V in C-PCM against ωB97M-V": {"on_each_member's_sign": {"agree": 6, "disagree": 0}, "on_each_pair's_order": {"agree": 13, "disagree": 0, "too_close_to_tell": 2}, "mean_difference": -15.0, "mean_absolute_difference_as_percent_of_the_mean_size": 13.6, "mean_absolute_difference_in_changes_between_members_as_percent_of_their_mean_size": 26.8}, "CCSD(T) against ωB97M-V": {"on_each_member's_sign": {"agree": 5, "disagree": 0}, "on_each_pair's_order": {"agree": 10, "disagree": 0}, "mean_difference": 1.72, "mean_absolute_difference_as_percent_of_the_mean_size": 1.6, "mean_absolute_difference_in_changes_between_members_as_percent_of_their_mean_size": 5.6}}}]}